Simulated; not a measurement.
{"subject": "a clean grain boundary", "material": "MoSi2 (C11b)", "boundary": "(116)[1-10] symmetric tilt boundary", "method": "Plane-wave PAW DFT in our DFT code, at 0 K, without vibrations or spin–orbit coupling. The cell is a periodic bicrystal of 66 atoms, with two equivalent boundaries about 13 Å apart. r²SCAN relaxed its atoms (to 0.01 eV/Å, from a shaken start in place of the program's test for saddles) and its third vector, with the other two held at r²SCAN's bulk lattice. The boundary's energy is the bicrystal's excess over the perfect crystal, on the same k-points in the plane. The work of separation is the energy to part one boundary into two faces in the same repeat, so it has no plastic work and no larger reconstruction. The faces are as the cut leaves them, and may keep part of the boundary. r²SCAN relaxed the faces on a coarser mesh, and their energy is on the bicrystal's. The values in PBEsol and RPBE are single points on r²SCAN's structures, scaled evenly to each method's own bulk volume. The bicrystal's mesh has 96 k-points, a Gaussian smearing of 0.15 eV is extrapolated to none, and the smooth cutoff's middle is 450 eV in r²SCAN, 450 eV in PBEsol and 450 eV in RPBE. The search for lower electronic states was on for these energies.", "search": "Potentials only proposed the structures. 697 trials, many with annealing, varied the grains' slide and the boundary's number of atoms, in repeats of up to 2 coincidence cells, at the crystal's own composition. Most ran on the learned potential NEP89, and the learned potential PET-MAD ranked the best. The first two searches, which were independent, ended on the same energy. r²SCAN relaxed 2 candidates, and this is the lowest that ended soundly, or the simplest within 0.003 J/m² plus 0.7% of it. The cut is the weakest that the potential found among 61 flat and wavy ones, with the two weakest compared in r²SCAN.", "lab_check": "Our energies of conducting compounds' boundaries have no lab check, as we found no usable measurement.", "our_tests": "These are of samples from all our crystals. Of 62 boundaries searched again, about three times as long and from other seeds, 4 fell by 3 to 5% in energy and no other by over 1%. In 30, grains 1.7 times as thick changed the energy by 1.3% on average (at most 6.5%), and the excess volume by 0.03 Å (10% of its mean). Relaxing 13 again, with no symmetry and the program's own tolerances and test for saddles, left 12 within 0.5%, while one grain of the other transformed. On six, VASP's r²SCAN was within 3% of our DFT code's in the work of separation, and in the energy within 4%, or 0.003 J/m² for a twin of 0.02.", "doubts": ["Its work of separation is an upper bound, as a larger repeat or a further search may find a weaker cut."], "geometry": {"relation": "The upper grain is the lower one turned by 180° about the boundary's normal.", "disorientation_deg": 60, "lower_grain's_directions": {"x": "[1-10]", "y": "[33-1]"}, "r²SCAN_lattice_constants_A": [3.202, 3.202, 7.818], "in_series": ["symmetric tilt about [1-10], at 60° (the tilt angle, which is 0° on (001))"]}, "boundary_energy_J_m2": {"r²SCAN": 1.247, "PBEsol": 1.183, "RPBE": 1.083}, "work_of_separation_J_m2": {"r²SCAN": 3.97, "PBEsol": 4.36, "RPBE": 3.43}, "agreement": "The methods agree on the sign of the boundary's energy, and span 13% of r²SCAN's value. The methods agree on the sign of the work of separation, and span 23% of r²SCAN's value.", "r²SCAN_form": {"about": "A bond joins unlike atoms within 3.28 Å, so any between like atoms go uncounted. An atom is disturbed if its nearest shells, of twelve or more atoms, lie, as a root mean square, over a tenth of the shortest bond from their places in either grain. A hole's radius is the distance from its middle to the nearest nucleus. Counts are for one boundary.", "excess_volume_A3_per_A2": 0.15, "repeat_in_coincidence_cells": 1, "repeat's_area_A2": 35.5, "the_boundary's_plane_is": "a mirror", "disturbed_atoms_per_nm2": 25.4, "net_bonds_missing_per_nm2": 11.3, "bonds_cut_in_separation_per_nm2": 22.5, "shortest_distances_A": {"bicrystal": {"Mo–Mo": 2.7, "Mo–Si": 2.5, "Si–Si": 2.46}, "bulk": {"Mo–Mo": 3.2, "Mo–Si": 2.6, "Si–Si": 2.58}}, "roomiest_hole's_radius_A": {"bicrystal": 1.92, "bulk": 1.73}}, "r²SCAN_sites": {"about": "The 6 most disturbed of the boundary's unlike sites, and then the bulk's.", "columns": ["element", "height_over_the_boundary_A", "in_each_repeat", "bonds", "shortest_bond_A", "mean_bond_A", "voronoi_volume_A3", "bader_charge_e"], "rows": [["Si", 0.0, 1, 3, 2.58, 2.6, 14.2, -0.03], ["Mo", 0.0, 1, 10, 2.58, 2.64, 14.0, 0.22], ["Si", 0.0, 1, 7, 2.62, 2.68, 14.3, -0.2], ["Si", 1.24, 2, 4, 2.5, 2.59, 13.9, -0.1], ["Si", 1.23, 2, 4, 2.54, 2.56, 13.9, -0.1], ["Mo", 1.35, 2, 8, 2.5, 2.57, 13.6, 0.09], ["Mo", "bulk", null, 10, 2.6, 2.61, 13.3, 0.15], ["Si", "bulk", null, 5, 2.6, 2.61, 13.4, -0.08]]}, "r²SCAN_other_forms": [{"repeat_in_coincidence_cells": 1, "boundary_energy_J_m2": 1.856, "excess_volume_A3_per_A2": 0.17}], "r²SCAN_structure": {"about": "The relaxed bicrystal, in Cartesian Å. One boundary lies at z = 12.57, and the other at about 0.", "cell": [[4.528, 0.0, 0.0], [0.0, 7.837, 0.0], [0.0, 0.0, 25.15]], "atoms": ["Si 1.13 2.28 0.00", "Si 1.13 7.48 0.00", "Mo 1.13 4.86 0.00", "Si 3.40 1.55 1.23", "Si 3.40 4.34 1.24", "Mo 3.40 6.84 1.35", "Mo 1.13 1.00 2.28", "Si 1.13 3.58 2.31", "Si 1.13 6.20 2.33", "Mo 3.40 2.93 3.41", "Si 3.40 0.32 3.47", "Si 3.40 5.55 3.50", "Si 1.13 2.29 4.56", "Mo 1.13 4.88 4.60", "Si 1.13 7.50 4.61", "Si 3.40 4.25 5.71", "Si 3.40 1.64 5.73", "Mo 3.40 6.86 5.74", "Mo 1.13 0.98 6.83", "Si 1.13 6.20 6.84", "Si 1.13 3.58 6.87", "Si 3.40 0.34 7.96", "Mo 3.40 2.96 7.97", "Si 3.40 5.54 8.01", "Si 1.13 2.29 9.08", "Si 1.13 7.52 9.10", "Mo 1.13 4.91 9.16", "Si 3.40 1.64 10.24", "Si 3.40 4.26 10.27", "Mo 3.40 6.84 10.30", "Mo 1.13 1.00 11.22", "Si 1.13 3.49 11.34", "Si 1.13 6.29 11.34", "Si 3.40 5.56 12.57", "Si 3.40 0.36 12.57", "Mo 3.40 2.98 12.57", "Si 1.13 6.29 13.80", "Si 1.13 3.49 13.81", "Mo 1.13 1.00 13.93", "Mo 3.40 6.84 14.85", "Si 3.40 4.26 14.88", "Si 3.40 1.64 14.91", "Mo 1.13 4.91 15.99", "Si 1.13 7.52 16.05", "Si 1.13 2.29 16.07", "Si 3.40 5.54 17.14", "Mo 3.40 2.96 17.18", "Si 3.40 0.34 17.18", "Si 1.13 3.58 18.28", "Si 1.13 6.20 18.31", "Mo 1.13 0.98 18.32", "Mo 3.40 6.86 19.41", "Si 3.40 1.64 19.42", "Si 3.40 4.25 19.44", "Si 1.13 7.50 20.54", "Mo 1.13 4.88 20.55", "Si 1.13 2.29 20.59", "Si 3.40 5.55 21.65", "Si 3.40 0.32 21.68", "Mo 3.40 2.93 21.74", "Si 1.13 6.20 22.81", "Si 1.13 3.58 22.84", "Mo 1.13 1.00 22.87", "Mo 3.40 6.84 23.80", "Si 3.40 4.34 23.91", "Si 3.40 1.55 23.92"]}, "run_times": ["search for the boundary's low forms, on the learned potential NEP89 (in LAMMPS) and the learned potential PET-MAD, 2 runs: 255 to 274 s each on 16 vCPUs (AMD EPYC).", "r²SCAN relaxation of the bulk, in our DFT code (3 atoms): 138 s on 16 vCPUs (AMD EPYC).", "r²SCAN relaxation of one form of the boundary, with single points of it and of the perfect crystal, in our DFT code, 2 runs (66 atoms): 96 to 128 s each on 16 vCPUs (AMD EPYC).", "r²SCAN single points of the bicrystal and the perfect crystal, in our DFT code, 2 runs (66 atoms): 310 to 377 s each on 16 vCPUs (AMD EPYC).", "search for the weakest cut, on the learned potential PET-MAD (66 atoms): 77 s on 16 vCPUs (AMD EPYC).", "r²SCAN relaxation and single point of the cleaved cell, in our DFT code, 2 runs (66 atoms): 410 to 1,256 s each on 16 vCPUs (AMD EPYC, Intel Xeon).", "PBEsol relaxation of the bulk, in our DFT code (3 atoms): 99 s on 16 vCPUs (AMD EPYC).", "PBEsol single points of the bicrystal and the perfect crystal, in our DFT code (66 atoms): 119 s on 16 vCPUs (AMD EPYC).", "PBEsol single point of the cleaved cell, in our DFT code (66 atoms): 217 s on 16 vCPUs (AMD EPYC).", "RPBE relaxation of the bulk, in our DFT code (3 atoms): 151 s on 16 vCPUs (AMD EPYC).", "RPBE single points of the bicrystal and the perfect crystal, in our DFT code (66 atoms): 160 s on 16 vCPUs (AMD EPYC).", "RPBE single point of the cleaved cell, in our DFT code (66 atoms): 224 s on 16 vCPUs (AMD EPYC)."]}